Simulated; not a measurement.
{"property": "cleavage with guests", "host": "Ir", "host_structure": "fcc", "plane": "(1 1 1)", "guest": "Ag on Ir sites", "coverage": "3.91 per nm², which is 1 in 4 of the plane's own cells", "series": ["The cleavage of fcc Ir on (1 1 1), with guests on Ir sites, 1 in 4 cells", "The cleavage of fcc Ir on (1 1 1), with Ag on Ir sites"], "definition": "The guests lie in an ordered sheet at the cut. The work of separation is the energy to part the crystal at a cut, per unit area, and so is the sum of the two new faces' energies. The rigid one moves the two sides apart with no atom relaxed, and the traction is its slope with the opening. The relaxed work's change for each guest is the guest's energy on the new face less that in the crystal, which is the segregation energy in Rice and Wang's theory of embrittlement. A negative one weakens the crystal. The number of guests is fixed, as in a fast fracture, and every cell is neutral. The relaxed work takes them from their lowest form in the crystal to their lowest on a face, and the rigid one parts the crystal as it has relaxed around them. The rigid values are those of one cut. The cut one layer further along, or one that leaves the guests on the other half, can be weaker. Other defects of the same atoms in the crystal, such as an interstitial guest beside a vacancy, weren't searched, and may be lower. The z axis is the plane's normal, so a slab's upper face is (1 1 1).", "method": "r²SCAN in VASP 6.6.1 (a patched build), on 28 sites that are 15.5 Å thick, in a cell of 5.44 × 5.44 Å at 60°, with about 12.5 Å of vacuum once they're apart. The learned potential PET-MAD ranked the plane's cuts, of which r²SCAN's lowest was taken, and searched the clean faces for a reconstruction in this cell. It then relaxed the guest from the faces' outermost Ir sites, and from each sort of Ir site in the crystal, in 22 relaxations. r²SCAN relaxed the lowest forms, and every value and structure here is DFT's. In the crystal the plane's lattice and the cell's lean were held, and its height relaxed on the coarser mesh, so the traction at no opening isn't quite zero. The guest was given no moment of its own in its relaxations. In the guest's relaxations, the host's own atoms were given moments only on a face whose clean form has some. Proposed forms in which a layer peels off, or a whole dense plane of a clean face slides onto other sites, were left out, since in a metastable crystal they begin another phase. The slab's middle, with 4 of its atoms, was held as in the crystal. The rest was relaxed on 25 k-points, and the energy is on 75 k-points, with Methfessel–Paxton smearing of 0.16 eV and, where its faces differ, a dipole correction. A relaxation had that only if the slab has a gap and its two vacuum levels differ by over 1 eV. The closed cell has the same points in the plane, and its cut was opened by lengthening its third vector, with fewer points along that as it opens, which can move the curve's tail by up to 3% of the work. All values are from plane waves to 600 eV and the PAW datasets Ir_sv_GW and Ag_sv_GW. Stresses were corrected for the basis's Pulay stress. Moments, parallel on each face, were tried on any d elements among the atoms that lose bonds. A magnetic state is given if it's over 4 meV lower, so where moments are just setting in, a traction can be too high by a few per cent of the peak. PBEsol, RPBE and r²SCAN+rVV10 repeated the key energies, and the traction at r²SCAN's peak, as single points on its structures, strained to their own lattices, but for r²SCAN+rVV10, which is on r²SCAN's. The other functionals had the starting moments of r²SCAN's magnetic states, and tried no others. Bader's charges are from critic2. Neighbours are listed out to 3.32 Å, or to 1.22 times the nearest one's distance if that is more, and gaps are those on the k-mesh. There is no spin–orbit coupling, zero-point motion or temperature.", "known_errors": "On the cases calculated so far, the main method missed its check against published measurements, most of them taken from abstracts or at second hand: against solutes' measured enthalpies of segregation to elements' surfaces, the sign was right in 63 of 69. The size was off by 85% (0.33 eV) at the median of 30, and typically 1.7 times the measured one, and the order was right in 87% of the pairs whose measurements differ by over 30%. In a few tests, a finer k-mesh, a thicker slab or single points in a second code, our DFT code, moved a guest's change in the relaxed work by about 0.01 eV, or under 1% of its cell's work. A harder search of 9 random cases moved none by over 0.01 eV. Those forms are included, but a face, or a guest on a site, may have a lower one too. The changes in the rigid work and the traction depend far more on the guest's form, and on how it lies to the cut: with N in AlN, two equally low forms give the first as 0.0 and −1.0 eV. ", "change_in_the_relaxed_work_eV_per_guest": {"r2SCAN": -1.2, "PBEsol": -1.16, "RPBE": -1.22, "r2SCAN+rVV10": -1.21}, "agreement_on_that_change": "The methods agree on the sign. They span 0.06 eV, or 5% of their mean size.", "change_in_the_relaxed_work_percent": {"r2SCAN": -14.9, "PBEsol": -13.7, "RPBE": -18.0, "r2SCAN+rVV10": -12.8}, "change_in_the_rigid_work_eV_per_guest": {"r2SCAN": -0.82, "PBEsol": -0.84, "RPBE": -0.81, "r2SCAN+rVV10": -0.85}, "change_in_the_peak_traction_percent": {"r2SCAN": -13.0, "PBEsol": -12.3, "RPBE": -14.0, "r2SCAN+rVV10": -12.3}, "agreement_on_the_traction's_change": "The methods agree on the sign. They span 1.7 percentage points, or 13% of their mean size.", "relaxed_work_of_separation_J_per_m2": {"with_guests": {"r2SCAN": 4.29, "PBEsol": 4.6, "RPBE": 3.4, "r2SCAN+rVV10": 5.14}, "clean": {"r2SCAN": 5.04, "PBEsol": 5.33, "RPBE": 4.15, "r2SCAN+rVV10": 5.9}}, "peak_traction_GPa": {"with_guests": {"r2SCAN": 36.9, "PBEsol": 39.2, "RPBE": 32.1, "r2SCAN+rVV10": 39.5}, "clean": {"r2SCAN": 42.5, "PBEsol": 44.7, "RPBE": 37.3, "r2SCAN+rVV10": 45.1}}, "cut": {"bonds_broken_in_the_cell": "12 Ir–Ir of 2.72 Å", "outermost_atoms": "4 Ir on both faces", "gap_between_its_atomic_planes_ang": 2.22}, "perfect_crystal_r2SCAN": {"space_group": "Fm-3m (225)", "conventional_cell_to_which_the_indices_refer": {"a_ang": 3.843}, "atoms": [{"element": "Ir", "neighbours_ang": "12 Ir at 2.718", "bader_charge_e": 0.0}]}, "guest_in_the_crystal_r2SCAN": {"distance_from_the_cut's_middle_ang": 1.13, "neighbours_ang": "6 Ir at 2.718, 6 Ir at 2.770", "bader_charge_e": 0.24, "expansion_along_the_normal_ang": 0.06, "starts_on_the_coarser_mesh": [{"start": "one of the search's", "ended": "as the one given"}], "structure": {"cell_ang": [[5.435, 0.0, 0.0], [2.718, 4.707, 0.0], [-2.718, -1.569, 15.598]], "atoms_ang": ["Ir 1.359 0.785 1.085", "Ir 2.718 1.569 3.349", "Ir 4.077 2.354 5.565", "Ir 5.436 3.139 7.797", "Ir 6.794 3.923 10.010", "Ir 8.134 4.696 12.216", "Ir 2.699 3.149 1.153", "Ir 4.077 3.923 3.349", "Ir 5.436 4.707 5.572", "Ir 6.794 5.491 7.797", "Ir 8.153 6.276 10.020", "Ir 9.512 7.083 12.216", "Ir 10.871 7.845 14.483", "Ir 4.077 0.763 1.153", "Ir 5.436 1.569 3.349", "Ir 6.794 2.355 5.572", "Ir 8.152 3.139 7.797", "Ir 9.512 3.923 10.020", "Ir 10.890 4.696 12.216", "Ir 12.230 5.492 14.483", "Ir 5.454 3.149 1.153", "Ir 6.794 3.923 3.359", "Ir 8.152 4.707 5.572", "Ir 9.512 5.492 7.804", "Ir 10.871 6.276 10.020", "Ir 12.230 7.061 12.285", "Ir 13.589 7.845 14.483", "Ag 9.512 5.492 14.483"]}}, "guest_on_a_face_r2SCAN": {"face": "upper", "height_over_the_host's_outermost_atom_ang": 0.52, "neighbours_ang": "6 Ir at 2.768, 3 Ir at 3.108", "bader_charge_e": 0.21, "work_function_eV": {"upper_face": 5.3, "lower_face": 5.53}, "starts_on_the_coarser_mesh": [{"start": "one of the search's", "ended": "as the one given"}], "structure": {"cell_ang": [[5.435, 0.0, 0.0], [2.718, 4.707, 0.0], [0.0, 0.0, 25.8]], "atoms_ang": ["Ir 1.359 0.784 6.302", "Ir 2.718 1.569 8.463", "Ir 4.077 2.353 10.679", "Ir 5.436 3.138 12.907", "Ir 6.795 3.922 15.118", "Ir 8.159 4.710 17.334", "Ir 2.719 3.137 6.302", "Ir 4.077 3.922 8.463", "Ir 5.436 4.707 10.675", "Ir 6.795 5.491 12.907", "Ir 8.154 6.275 15.136", "Ir 9.512 7.054 17.334", "Ir 10.869 7.846 19.496", "Ir 4.077 0.786 6.302", "Ir 5.436 1.569 8.463", "Ir 6.795 2.353 10.675", "Ir 8.154 3.138 12.907", "Ir 9.512 3.923 15.136", "Ir 10.866 4.710 17.334", "Ir 12.230 5.489 19.496", "Ir 5.435 3.137 6.302", "Ir 6.795 3.922 8.464", "Ir 8.154 4.707 10.675", "Ir 9.512 5.491 12.907", "Ir 10.871 6.275 15.136", "Ir 12.230 7.060 17.363", "Ir 13.591 7.846 19.496", "Ag 9.512 5.491 20.019"]}}, "clean_slab_r2SCAN": {"work_function_eV": 5.52, "largest_move_from_the_crystal's_sites_ang": 0.06}, "rigid_opening_with_guests_r2SCAN": {"columns": ["opening_ang", "energy_J_per_m2", "traction_GPa"], "rows": ["0 | 0.0 | 0.48", "0.25 | 0.486 | 31.9", "0.45 | 1.195 | 36.9", "0.65 | 1.914 | 34.1", "0.9 | 2.681 | 27.0", "1.4 | 3.68 | 13.9", "2.2 | 4.332 | 4.2", "apart | 4.606 | –"]}, "rigid_opening_clean_r2SCAN": {"columns": ["opening_ang", "energy_J_per_m2", "traction_GPa"], "rows": ["0 | 0.0 | 0.13", "0.25 | 0.559 | 36.9", "0.45 | 1.374 | 42.5", "0.65 | 2.193 | 38.8", "0.9 | 3.059 | 30.3", "1.4 | 4.162 | 15.0", "2.2 | 4.844 | 4.21", "apart | 5.117 | –"]}, "run_times": ["r²SCAN relaxation of the crystal, in VASP (1 atoms): 229 s on 16 vCPUs (AMD EPYC).", "a search of cuts and their faces on the learned potential PET-MAD (7 atoms): 72 s on 16 vCPUs (Intel Xeon).", "r²SCAN relaxation of a slab, in VASP (7 atoms): 129 s on 16 vCPUs (AMD EPYC).", "r²SCAN trial of moments, in VASP (7 atoms): 237 s on 16 vCPUs (Intel Xeon).", "r²SCAN relaxation of a slab, from a shake, in VASP (7 atoms): 463 s on 16 vCPUs (Intel Xeon).", "a search of faces in a wider cell on the learned potential PET-MAD (28 atoms): 228 s on 16 vCPUs (AMD EPYC).", "r²SCAN relaxation of a slab, in VASP, 2 runs (28 atoms): 318 to 651 s each on 32 vCPUs (AMD EPYC).", "r²SCAN trial of moments, in VASP (28 atoms): 802 s on 32 vCPUs (AMD EPYC).", "r²SCAN relaxation of a slab, from a shake, in VASP (28 atoms): 2,228 s on 32 vCPUs (AMD EPYC).", "a search of a guest's sites on the learned potential PET-MAD (28 atoms): 93 s on 16 vCPUs (AMD EPYC).", "r²SCAN single point of the closed cell, in VASP, 3 runs (28 atoms): 291 to 853 s each on 32 vCPUs (AMD EPYC).", "r²SCAN single point of a slab, in VASP, 4 runs (28 atoms): 867 to 2,364 s each on 32 vCPUs (AMD EPYC, Intel Xeon).", "r²SCAN single point of a partly opened cut, in VASP, 12 runs (28 atoms): 610 to 1,535 s each on 32 vCPUs (AMD EPYC, Intel Xeon).", "PBEsol relaxation of the crystal, in VASP (1 atoms): 30 s on 16 vCPUs (AMD EPYC).", "PBEsol single point of the closed cell, in VASP, 2 runs (28 atoms): 295 to 312 s each on 32 vCPUs (AMD EPYC).", "PBEsol single point of a slab, in VASP, 4 runs (28 atoms): 320 to 547 s each on 32 vCPUs (AMD EPYC, Intel Xeon).", "PBEsol single point of a partly opened cut, in VASP, 2 runs (28 atoms): 283 to 355 s each on 32 vCPUs (Intel Xeon).", "RPBE relaxation of the crystal, in VASP (1 atoms): 33 s on 16 vCPUs (AMD EPYC).", "RPBE single point of the closed cell, in VASP, 2 runs (28 atoms): 279 to 666 s each on 32 vCPUs (AMD EPYC).", "RPBE single point of a slab, in VASP, 4 runs (28 atoms): 313 to 883 s each on 32 vCPUs (AMD EPYC, Intel Xeon).", "RPBE single point of a partly opened cut, in VASP, 2 runs (28 atoms): 412 to 609 s each on 32 vCPUs (AMD EPYC).", "r²SCAN+rVV10 single point of the closed cell, in VASP, 2 runs (28 atoms): 389 to 735 s each on 32 vCPUs (AMD EPYC, Intel Xeon).", "r²SCAN+rVV10 single point of a slab, in VASP, 4 runs (28 atoms): 835 to 1,181 s each on 32 vCPUs (AMD EPYC, Intel Xeon).", "r²SCAN+rVV10 single point of a partly opened cut, in VASP, 2 runs (28 atoms): 936 to 1,683 s each on 32 vCPUs (AMD EPYC, Intel Xeon).", "r²SCAN relaxation of the crystal with its guest, in VASP (28 atoms): 861 s on 32 vCPUs (Intel Xeon)."]}